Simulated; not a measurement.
{"property": "how strain changes a point defect's energies", "host": "monoclinic ZrO2", "formula": "ZrO2", "defect": "Nb on a site of Zr paired with Si on a site of Zr", "symbol": "Nb_Zr–Si_Zr", "method": "Plane-wave PAW DFT, in a supercell of 144 sites with one k-point away from Γ, Gaussian smearing of 0.01 eV and no symmetry, at 0 K and without vibrations, dispersion or spin–orbit coupling. Each charge starts from its own lowest site, structure and spin, which a search of many sites, rebonded shapes and random moves had found in r²SCAN and HSE06, without strain and with an older build. HSE06 relaxed the atoms to 0.005 eV/Å without strain, and to 0.01 at each strain of the series. DD-r²SCAN and r²SCAN each moved the atoms again, without strain. Each method has its own lattice and elastic constants, and its cutoff's middle is 510 eV in HSE06, 570 eV in DD-r²SCAN and 570 eV in r²SCAN. DD-r²SCAN is a dielectric-dependent global hybrid on r²SCAN, whose 20.6% of exact exchange is the inverse of r²SCAN's optical permittivity. Each relaxed cell was searched for lower electronic states, with an open shell's net spin held. A strained one starts from the unstrained structure and magnetic order, so another form may come lower under strain. Dipoles come from the stress less the perfect supercell's, averaged over the defect's own symmetry. Charged formation energies have Kumagai and Oba's correction, with r²SCAN's static permittivity and its slope in the strain. Their dipoles take the band edge's own slope, in place of the program's estimated offset.", "known_error": "Against measurements, and as a share of their mean size, HSE06 missed the volumes of 12 dopants in Si, Ge, GaAs and diamond by 20% on average, the pressure shifts of 16 levels in Si, Ge, GaAs and InP by 19%, and the traceless dipoles of 6 defects in Si and diamond by 26%, with every clear sign right. Most of those levels' shifts are largely the band's own. No other host was checked, and so no oxide or nitride.", "definitions": "Strain and stress are positive in tension. The conventional cell's a lies along x and its b in the plane of x and y, and tensors are listed as xx, yy, zz, yz, xz and xy. The elastic dipole is minus the formation energy's slope in the strain, with the atoms' chemical potentials fixed. The relaxation volume is that energy's slope in the pressure, where 1 Å³ is 6.24 meV/GPa. It's the crystal's change of volume at a fixed number of sites. An atom's listed neighbours are only its nearest, and may leave out bonds that are over about a tenth longer. A charged defect's values depend on where its electrons go, and have the Fermi level tied to the valence band's top unless they name the conduction band. Where a strain splits either edge, dipoles and slopes take its mean, while the series takes the highest valence state and the lowest conduction one. Under biaxial strain the crystal is a film on the named plane with a free face, and under uniaxial stress a bar along the named direction with free sides, both by linear elasticity. The values hold only for the printed form and its copies under the host's symmetry. Any form on an unlike site or along an unlike bond wasn't strained, though it can lie close in energy and have slopes of the other sign.", "notes": ["By the search it can also take the charge -3, -2 and +2, at which it wasn't strained.", "All the methods share a supercell and k-point that needn't have the host's symmetry. Where an unpaired electron has nearly equal orbitals to choose from, that can pick one or turn the dipole."], "host_crystal": {"space_group": "P2_1/c", "a_b_c_Å": {"HSE06": [5.15, 5.197, 5.323], "DD-r²SCAN": [5.135, 5.199, 5.305], "r²SCAN": [5.153, 5.225, 5.33]}, "β_in_HSE06_degrees": 99.6, "volume_per_atom_Å3": {"HSE06": 11.71, "DD-r²SCAN": 11.65, "r²SCAN": 11.8}, "bulk_modulus_GPa": {"HSE06": 203, "DD-r²SCAN": 185, "r²SCAN": 176}, "elastic_constants_in_HSE06_GPa": {"C11": 344, "C12": 177, "C13": 107, "C15": 45, "C22": 393, "C23": 170, "C25": -6, "C33": 293, "C35": 1, "C44": 87, "C46": -10, "C55": 92, "C66": 130}, "band_gap_eV": {"HSE06": 5.3, "DD-r²SCAN": 6.02, "r²SCAN": 4.15}, "gap_under_pressure_meV_per_GPa": {"HSE06": -3.6, "DD-r²SCAN": 1.9, "r²SCAN": 0.8}, "dipole_to_add_per_unit_charge_for_the_conduction_band_in_HSE06_eV": [0.1, 3.7, -3.5, 0.0, -2.1, 0.0]}, "states": [{"charge": 1, "net_spin_μB": 0, "structure_in_HSE06": {"point_group_within_0.1_Å": "1", "in_words": "One Si has 4 O at 1.64 to 1.71 Å, and lies 0.54 Å from a site of Zr, which in the perfect crystal has 7 neighbours at a mean 2.15 Å. One Nb has 7 O at 1.92 to 2.25 Å, and lies on a site of Zr, which in the perfect crystal has 7 neighbours at a mean 2.15 Å. The host's other largest moves are O by 0.65 Å, O by 0.44 Å, O by 0.43 Å and O by 0.34 Å.", "nearest_atoms_Å": ["Nb -1.38 -1.33 -0.17", "Si 1.39 1.33 0.18", "O 2.64 2.34 0.49", "O 1.98 -0.02 -0.56", "O 0.35 2.22 -0.80", "O 1.41 0.73 1.78", "O -0.98 -0.06 1.20", "O -2.54 -2.76 0.53", "O -3.05 -0.30 -0.47", "O -0.51 -0.11 -1.56", "O 0.12 -2.47 -1.10", "O -2.21 -2.12 -2.01", "O -0.24 -2.42 1.43"]}, "Bader_charges_and_volumes_in_HSE06": "Si +3.28 e and 3.2 Å³; Nb +2.96 e and 8.8 Å³; the perfect host's O -1.36 e and 12.7 Å³; the perfect host's Zr +2.73 e and 9.8 Å³", "elastic_dipole_eV": {"HSE06": [-9.5, -12.2, -4.1, 5.4, -2.2, 8.4], "DD-r²SCAN": [-10.0, -13.3, -4.6, 5.8, -2.5, 8.6], "r²SCAN": [-8.9, -12.0, -3.9, 5.5, -2.5, 8.2]}, "relaxation_volume_Å3": {"HSE06": -5.5, "DD-r²SCAN": -5.4, "r²SCAN": -5.0}, "relaxation_volume_with_the_Fermi_level_at_the_conduction_band_Å3": {"HSE06": -6.0, "DD-r²SCAN": -5.1, "r²SCAN": -4.9}, "slopes_of_the_formation_energy": {"meV_per_%_of_biaxial_strain": {"(0 0 1)": {"HSE06": 168, "DD-r²SCAN": 178, "r²SCAN": 161}}, "meV_per_%_of_strain_under_uniaxial_stress": {"[1 0 0]": {"HSE06": 30, "DD-r²SCAN": 26, "r²SCAN": 22}}}}, {"charge": 0, "net_spin_μB": 1, "structure_in_HSE06": {"point_group_within_0.04_Å": "1", "in_words": "One Si has 4 O at 1.64 to 1.71 Å, and lies 0.55 Å from a site of Zr, which in the perfect crystal has 7 neighbours at a mean 2.15 Å. One Nb has 6 O at 2.00 to 2.23 Å and 1 O at 2.49 Å, and lies on a site of Zr, which in the perfect crystal has 7 neighbours at a mean 2.15 Å. The host's other largest moves are O by 0.64 Å, O by 0.42 Å and O by 0.40 Å. The largest moments, in μB, are 0.74 on Nb.", "nearest_atoms_Å": ["Si 1.15 -0.11 1.49", "Nb -1.16 0.11 -1.50", "O 2.42 0.89 1.78", "O 1.71 -1.47 0.73", "O 0.14 0.81 0.52", "O 1.23 -0.72 3.09", "O -0.78 -1.48 -0.34", "O -2.19 1.64 -0.71", "O -2.86 -0.94 -1.85", "O 0.34 1.31 -2.36", "O -1.92 0.88 -3.34", "O -0.06 -1.31 -2.81"]}, "Bader_charges_and_volumes_in_HSE06": "Si +3.27 e and 3.2 Å³; Nb +2.58 e and 10.4 Å³", "elastic_dipole_eV": {"HSE06": [-3.8, -12.4, 0.1, 5.2, -3.8, 11.4], "DD-r²SCAN": [-3.3, -13.5, 1.5, 5.6, -4.2, 11.6], "r²SCAN": [-3.1, -12.9, 1.6, 5.3, -4.2, 11.4]}, "relaxation_volume_Å3": {"HSE06": -1.8, "DD-r²SCAN": 0.5, "r²SCAN": 0.4}, "slopes_of_the_formation_energy": {"meV_per_%_of_biaxial_strain": {"(0 0 1)": {"HSE06": 147, "DD-r²SCAN": 169, "r²SCAN": 161}}, "meV_per_%_of_strain_under_uniaxial_stress": {"[1 0 0]": {"HSE06": -31, "DD-r²SCAN": -49, "r²SCAN": -46}}}}, {"charge": -1, "net_spin_μB": 2, "structure_in_HSE06": {"point_group_within_0.04_Å": "1", "in_words": "One Si has 4 O at 1.64 to 1.69 Å, and lies 0.55 Å from a site of Zr, which in the perfect crystal has 7 neighbours at a mean 2.15 Å. One Nb has 7 O at 2.14 to 2.29 Å, and lies on a site of Zr, which in the perfect crystal has 7 neighbours at a mean 2.15 Å. The host's other largest moves are O by 0.64 Å, O by 0.44 Å and O by 0.38 Å. The largest moments, in μB, are 1.49 on Nb.", "nearest_atoms_Å": ["Nb 0.53 1.10 -1.32", "Si -0.53 -1.10 1.32", "O -1.80 -2.10 1.05", "O -1.12 0.26 2.07", "O 0.50 -2.02 2.28", "O -0.60 -0.54 -0.27", "O -1.26 2.23 -1.63", "O -0.37 0.33 -3.12", "O 1.84 0.20 0.18", "O 1.09 2.69 0.09", "O 2.09 0.02 -2.44", "O 1.56 2.71 -2.58", "O 1.31 0.28 3.12"]}, "Bader_charges_and_volumes_in_HSE06": "Si +3.27 e and 3.2 Å³; Nb +2.14 e and 12.3 Å³", "elastic_dipole_eV": {"HSE06": [1.6, -7.1, 1.1, 4.5, -4.8, 9.6], "DD-r²SCAN": [3.1, -7.8, 3.8, 5.0, -5.2, 9.9], "r²SCAN": [2.1, -8.0, 3.4, 4.7, -5.4, 9.3]}, "relaxation_volume_Å3": {"HSE06": 1.0, "DD-r²SCAN": 4.3, "r²SCAN": 3.8}, "relaxation_volume_with_the_Fermi_level_at_the_conduction_band_Å3": {"HSE06": 1.5, "DD-r²SCAN": 4.0, "r²SCAN": 3.7}, "slopes_of_the_formation_energy": {"meV_per_%_of_biaxial_strain": {"(0 0 1)": {"HSE06": 45, "DD-r²SCAN": 67, "r²SCAN": 73}}, "meV_per_%_of_strain_under_uniaxial_stress": {"[1 0 0]": {"HSE06": -68, "DD-r²SCAN": -93, "r²SCAN": -84}}}}], "levels": [{"transition": "(+1/0)", "notes": ["These charges' lowest forms are different centres, on unlike sites, along unlike axes or with their parts exchanged. So this level and its shifts hold only if the defect can move from one to the other."], "above_the_valence_band_eV": {"HSE06": 4.09, "DD-r²SCAN": 4.46, "r²SCAN": 3.47}, "growth_of_its_distance_from_the_valence_band_meV_per_GPa": {"HSE06": 23, "DD-r²SCAN": 37, "r²SCAN": 34}, "growth_of_its_distance_from_the_conduction_band_meV_per_GPa": {"HSE06": -26, "DD-r²SCAN": -35, "r²SCAN": -33}}, {"transition": "(0/-1)", "notes": ["These charges' lowest forms are different centres, on unlike sites, along unlike axes or with their parts exchanged. So this level and its shifts hold only if the defect can move from one to the other."], "above_the_valence_band_eV": {"HSE06": 4.48, "DD-r²SCAN": 4.79, "r²SCAN": 3.73}, "growth_of_its_distance_from_the_valence_band_meV_per_GPa": {"HSE06": 17, "DD-r²SCAN": 24, "r²SCAN": 21}, "growth_of_its_distance_from_the_conduction_band_meV_per_GPa": {"HSE06": -21, "DD-r²SCAN": -22, "r²SCAN": -20}}], "agreement_of_the_methods": "Each of the defect's volumes and slopes has 3 methods. Of the 15 that aren't close to zero, they differ on the sign of 1 (the volume of the charge 0), and their range is a median 26% of the largest size. They agree on the order of the charges' volumes.", "series_in_HSE06": {"hydrostatic_pressure": {"volume_change_%": [-1.5, 0.0, 1.5], "pressure_GPa": [2.91, 0.0, -3.05], "band_gap_eV": [5.294, 5.296, 5.311], "charge_+1": {"change_in_formation_energy_meV": [-107, 0, 87], "the_same_at_the_conduction_band_meV": [-109, 0, 102], "mean_distance_from_Si_to_its_4_nearest_O_Å": [1.669, 1.669, 1.67], "mean_distance_from_Nb_to_its_5_nearest_O_Å": [2.0, 2.006, 2.011]}, "charge_0": {"change_in_formation_energy_meV": [-32, 0, 30], "mean_distance_from_Si_to_its_4_nearest_O_Å": [1.673, 1.671, 1.67], "mean_distance_from_Nb_to_its_6_nearest_O_Å": [2.079, 2.085, 2.091]}, "charge_-1": {"change_in_formation_energy_meV": [28, 0, -13], "mean_distance_from_Si_to_its_4_nearest_O_Å": [1.67, 1.669, 1.669], "mean_distance_from_Nb_to_its_7_nearest_O_Å": [2.191, 2.203, 2.215]}, "(+1/0)_between_different_centres_above_the_valence_band_eV": [4.167, 4.093, 4.035], "(0/-1)_between_different_centres_above_the_valence_band_eV": [4.536, 4.475, 4.433]}, "biaxial_strain_on_(0 0 1)": {"strain_%": [-2.0, -1.0, 0.0, 1.0, 2.0], "stress_GPa": [-8.19, -4.09, 0.0, 3.97, 7.74], "volume_change_per_unit_strain": 1.05, "band_gap_eV": [5.553, 5.396, 5.296, 5.226, 5.17], "rise_of_the_valence_top_beyond_its_mean_slope_meV": [-42, -12, 0, -10, -36], "charge_+1": {"change_in_formation_energy_meV": [-471, -205, 0, 127, 175], "the_same_at_the_conduction_band_meV": [-214, -105, 0, 57, 48], "mean_distance_from_Si_to_its_4_nearest_O_Å": [1.673, 1.671, 1.669, 1.668, 1.667], "mean_distance_from_Nb_to_its_5_nearest_O_Å": [1.988, 1.997, 2.006, 2.014, 2.023]}, "charge_0": {"change_in_formation_energy_meV": [-388, -173, 0, 119, 179], "mean_distance_from_Si_to_its_4_nearest_O_Å": [1.678, 1.672, 1.671, 1.671, 1.67], "mean_distance_from_Nb_to_its_6_nearest_O_Å": [2.064, 2.074, 2.085, 2.097, 2.11]}, "charge_-1": {"change_in_formation_energy_meV": [-162, -65, 0, 27, 5], "mean_distance_from_Si_to_its_4_nearest_O_Å": [1.674, 1.67, 1.669, 1.668, 1.667], "mean_distance_from_Nb_to_its_7_nearest_O_Å": [2.18, 2.191, 2.203, 2.215, 2.227]}, "(+1/0)_between_different_centres_above_the_valence_band_eV": [4.176, 4.125, 4.093, 4.084, 4.097], "(0/-1)_between_different_centres_above_the_valence_band_eV": [4.701, 4.583, 4.475, 4.383, 4.302]}, "uniaxial_stress_along_[1 0 0]": {"strain_%": [-1.0, 0.0, 1.0], "stress_GPa": [-2.3, 0.0, 2.43], "volume_change_per_unit_strain": 0.47, "band_gap_eV": [5.296, 5.296, 5.285], "charge_+1": {"change_in_formation_energy_meV": [-30, 0, 24], "the_same_at_the_conduction_band_meV": [-31, 0, 12], "mean_distance_from_Si_to_its_4_nearest_O_Å": [1.671, 1.669, 1.668], "mean_distance_from_Nb_to_its_5_nearest_O_Å": [2.002, 2.006, 2.01]}, "charge_0": {"change_in_formation_energy_meV": [29, 0, -34], "mean_distance_from_Si_to_its_4_nearest_O_Å": [1.673, 1.671, 1.669], "mean_distance_from_Nb_to_its_6_nearest_O_Å": [2.084, 2.085, 2.086]}, "charge_-1": {"change_in_formation_energy_meV": [65, 0, -69], "mean_distance_from_Si_to_its_4_nearest_O_Å": [1.671, 1.669, 1.668], "mean_distance_from_Nb_to_its_7_nearest_O_Å": [2.2, 2.203, 2.207]}, "(+1/0)_between_different_centres_above_the_valence_band_eV": [4.152, 4.093, 4.035], "(0/-1)_between_different_centres_above_the_valence_band_eV": [4.511, 4.475, 4.44]}}, "run_times": ["HSE06 relaxation and search for lower states of the perfect supercell, in the DFT code (144 atoms): 37 s on one H200.", "HSE06 relaxation and search for lower states, in the DFT code, 3 runs (144 atoms): 33 to 39 s each on one H100.", "HSE06 relaxations and searches for lower states under strain of the perfect supercell, in the DFT code, 2 runs (144 atoms): 54 to 107 s each on one H100.", "HSE06 relaxations and searches for lower states under strain of the perfect supercell, in the DFT code (144 atoms): 51 s on one H200.", "HSE06 relaxations and searches for lower states under strain, in the DFT code, 3 runs (144 atoms): 208 to 265 s each on one H100.", "DD-r²SCAN relaxation and search for lower states of the perfect supercell, in the DFT code (144 atoms): 49 s on one H200.", "DD-r²SCAN relaxation and search for lower states, in the DFT code, 3 runs (144 atoms): 48 to 59 s each on one H100.", "r²SCAN relaxation and search for lower states of the perfect supercell, in the DFT code (144 atoms): 147 s on 8 vCPUs (AMD EPYC).", "r²SCAN relaxation and search for lower states, in the DFT code, 3 runs (144 atoms): 251 to 352 s each on 8 vCPUs (AMD EPYC 9755)."]}